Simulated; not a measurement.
{"formula": "In7Se10", "space_group": "R32", "property": "Bader charges", "method": {"name": "r²SCAN+rVV10, with Bader's analysis of the density", "program": "our DFT code", "known_error": "In our tests on over 100 crystals, our DFT code's and VASP's mean charges of an element differed by 0.01 e in the median, and by about 0.3 e at most, in perchlorates, where our DFT code's match a calculation with all the electrons."}, "notes": ["Sites are numbered by element in the order of the structure's list, and are given only where an element's atoms differ by 0.05 e or more.", "A Bader charge is not an oxidation state: in a salt it's usually smaller, and in an alloy it also counts how the atoms share the space.", "Our own script averages the atoms' charges, and gives any maximum of the density on a bond between two like atoms of a non-metal or metalloid to those atoms.", "The remaining notes are on the crystal's structure and ground state.", "The gap in r²SCAN+rVV10 is typically 20 to 30% too narrow, by our tests."], "structure": {"cell": {"a": 13.913, "c": 17.938}, "sites": [["In", "6c", 0, 0, 0.0766], ["In", "18f", -0.0008, 0.5753, 0.7485], ["In", "18f", 0.0881, 0.8915, 0.2708], ["Se", "6c", 0, 0, 0.3336], ["Se", "9d", 0.3984, 0, 0], ["Se", "9e", 0.8357, 0, 0.5], ["Se", "18f", 0.031, 0.5689, 0.3966], ["Se", "18f", 0.0448, 0.1936, 0.132]], "relaxed_in": "r²SCAN+rVV10", "starting_structure": "a guess, made by putting other elements into another crystal's structure, and relaxing or resizing it with learned potentials"}, "values": {"mean_charges_e": {"In": 1.07, "Se": -0.75}, "charges_of_unlike_sites_e": {"In1": 0.79, "In2": 1.11, "In3": 1.12, "Se1": -0.76, "Se2": -0.73, "Se3": -0.7, "Se4": -0.77, "Se5": -0.75}, "mean_basin_volumes_Å3": {"In": 20.8, "Se": 35.4}}, "ground_state": {"method": "r²SCAN+rVV10", "program": "our DFT code", "energy_above_hull_meV_per_atom": 10, "magnetic_order": "none"}, "run_times": {"this_property": ["Our DFT code, r²SCAN+rVV10 single point with Bader charges (34 atoms, 54 k-points): 74 s on 16 vCPUs (AMD EPYC)."]}}